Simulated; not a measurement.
{"formula": "La2Ni3Ru", "space_group": "R-3m", "property": "orbital make-up of the electronic states", "method": {"name": "r²SCAN, with Löwdin's projections of the states", "program": "our DFT code", "known_error": "In our tests on 61 crystals, our DFT code and VASP agreed within 0.05 eV on a centre and 1 point on a share nine times in ten, but another choice of orbitals often changes a share by 10 to 60% of itself, and typically moves a centre by 0.1 eV, or by 0.3 for an early metal's d and 0.7 for a metal's p."}, "notes": ["Our DFT code projects the states on free atoms' orbitals, made orthogonal by Löwdin's method, and our own script averages over energy, so counts and shares are approximate.", "A shell's centre is the mean energy of the middle 80% of its filled states, over all its element's atoms, and its marks are the means around their 10% and 90% points. Its count includes its share of the bonds, so a formally empty shell has one too.", "Energies are from the Fermi level, and states are counted down to −12 eV, or −17 for La 5d. A shell may have gaps between its marks, so its centre is a mean and needn't be a level. Weight in a distant band can pull a mark far out, and the centre too.", "Densities of states are of both spins, and are converged to about 5%, except beside narrow peaks and in dips. Those at the Fermi level are averaged over about 0.1 eV, so beside a steep edge they take in its tail.", "The rest of the states lies in shells that aren't named, such as most elements' outer s, or in no orbital, as between the atoms. Most metals' empty p shells aren't projected on, so their neighbours' counts and shares take in part of that weight.", "The d shell of La is wide enough to take in part of the neighbours' states, so its weight in the filled states and at the Fermi level can be too high.", "The f shell of La is empty in the free atom, so its count is mixed in from other states, and its weight in the filled states and at the Fermi level depends much on the projection."], "structure": {"cell": {"a": 5.142, "c": 13.176}, "sites": [["La", "6c", 0, 0, 0.3755], ["Ni", "9d", 0.5, 0, 0.5], ["Ru", "3a", 0, 0, 0]], "relaxed_in": "r²SCAN", "starting_structure": "a guess, made by putting other elements into another crystal's structure, and relaxing or resizing it with learned potentials"}, "values": {"filled_shells": {"La 5d": {"electrons_per_atom": 2.5, "centre_eV": -2.64, "lower_mark_eV": -4.9, "upper_mark_eV": -0.8}, "La 4f": {"electrons_per_atom": 0.3, "centre_eV": -1.72, "lower_mark_eV": -3.3, "upper_mark_eV": -0.5}, "Ni 3d": {"electrons_per_atom": 8.8, "centre_eV": -1.8, "lower_mark_eV": -2.9, "upper_mark_eV": -0.7}, "Ru 4d": {"electrons_per_atom": 7.4, "centre_eV": -1.97, "lower_mark_eV": -3.7, "upper_mark_eV": -0.5}}, "states_at_the_fermi_level_per_eV_per_atom": 0.63, "mean_states_per_eV_per_atom_in_ranges_from_the_fermi_level": {"−1.5 to 0 eV": 1.67, "−0.3 to 0 eV": 0.76, "0 to 0.3 eV": 0.64, "0 to 1.5 eV": 0.75}, "shares_at_the_fermi_level_percent": {"Ni 3d": 44, "La 5d": 23, "Ru 4d": 17, "La 4f": 3, "the rest": 14}, "states_at_the_fermi_level_per_eV_per_atom_of_its_element": {"La 5d": 0.43, "La 4f": 0.056, "Ni 3d": 0.55, "Ru 4d": 0.63}}, "ground_state": {"method": "r²SCAN", "program": "our DFT code", "energy_above_hull_meV_per_atom": 11, "magnetic_order": "none"}, "notes_on_the_results": {"notes": ["Within 1.5 eV of the Fermi level the density of states, per eV and atom and averaged over about 0.1 eV, is highest (3.31) at −1.05 eV. It stays above half of that from −2.73 to −0.83 eV, which reaches beyond those 1.5 eV. Within 1.5 eV of the Fermi level it is lowest (0.47) at +0.75 eV."]}, "run_times": {"this_property": ["Our DFT code, r²SCAN single point with density of states (6 atoms, 9×9×9 k-mesh, 16×16×16 k-mesh for the density of states): 17 s on 16 vCPUs (AMD EPYC)."]}}